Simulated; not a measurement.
{"property": "segregation of a dopant, solute or vacancy to a planar fault", "host": "AlP", "host_structure": "zinc-blende", "fault": "intrinsic stacking fault on (1 1 1)", "guest": "Tl on a site of Al, neutral", "series": ["Guests on sites of Al at the intrinsic stacking fault on (1 1 1) in zinc-blende AlP"], "definition": "A segregation energy is that of the cell with the guest at a site, less that with it at the reference, 12.3 Å from the fault's middle. A negative one means that the fault binds the guest. The record is for this charge alone, which needn't be the stable one.", "method": "r²SCAN in VASP 6.6.1, with plane waves and PAW, in a fixed periodic cell of 192 sites, in which the faults lie 25 Å apart and the guest 13.4 Å from its images. The learned potential PET-MAD, which knows no charge, relaxed 24 starts, with the guest or its neighbours pushed off each site. r²SCAN relaxed every atom, from each ideal site, shaken and without symmetry. It took the PAW files P, Al and Tl_d, and our own optimiser moved the atoms. Any Bader charges are critic2's, on VASP's grid, and any moments are within the PAW spheres. The plane waves had a cutoff of 350 eV, with Gaussian smearing of 0.01 eV, and energies are taken to zero width. The k-mesh was 2×2×1, shifted off Γ. Each final structure was run with and without spin, unless it had closed shells and a gap of over 0.4 eV, and the lower state kept. HSE06 and PBEsol repeated the main sites as single points on r²SCAN's structures, at 350 and 350 eV. The structures were scaled by 1.000 for PBEsol, which brings the pure host to that functional's own volume. HSE06 began from r²SCAN's spin, at the one k-point (¼, ¼, ¼) and with a coarser grid for the orbitals, and its energies add r²SCAN's change from those to its own mesh and grid. There is no spin–orbit coupling, and no vibration or temperature. Neighbours are listed out to 2.89 Å, or to 1.22 times the nearest one's distance if that is more. The clean fault's and the perfect crystal's values are from smaller cells, with their own meshes and cutoffs.", "known_errors": "No segregation energy has been checked against a measurement. Wider or longer cells moved ten guests' energies by 0.003 eV (3%) on average, and at most by 0.019. A search with about three times the starts, and harder shakes, changed one of 32 cases drawn at random by over 0.01 eV: an interstitial H, by 0.08. None of those guests had a lone pair. Any checks and tests that are quoted were made in another program, our DFT code, on like cells. On 33 cases in semiconductors, the two programs' segregation energies differed on average by 0.005 eV (2%) in r²SCAN and 0.004 (2%) in HSE06, and at most by 0.04 of 1.5 eV.", "segregation_energy_on_the_site_nearest_the_fault's_middle_eV": {"r2SCAN": -0.012, "HSE06": -0.006, "PBEsol": -0.002}, "agreement": "A method is within 0.01 of zero, so the sign is unsure. They span 0.01, or 150% of their mean size.", "lowest_site_near_the_fault": {"height_ang": -2.77, "segregation_energy_eV": {"r2SCAN": -0.022, "HSE06": -0.02, "PBEsol": -0.018}}, "sites": [{"height_ang": 0.4, "segregation_energy_eV": {"r2SCAN": -0.012, "HSE06": -0.006, "PBEsol": -0.002}, "r2SCAN": {"without_the_guest": {"stacking": "hexagonal", "neighbours_ang": "3 P at 2.371, 1 P at 2.377"}, "neighbours_ang": "1 P at 2.554, 3 P at 2.561", "move_off_the_site_ang": 0.03, "bader_charge_e": 0.5, "gap_on_a_mesh_that_misses_the_band_edges_eV": 2.17}}, {"height_ang": -2.77, "segregation_energy_eV": {"r2SCAN": -0.022, "HSE06": -0.02, "PBEsol": -0.018}, "r2SCAN": {"without_the_guest": {"stacking": "hexagonal", "neighbours_ang": "3 P at 2.371, 1 P at 2.377"}, "neighbours_ang": "4 P at 2.558", "move_off_the_site_ang": 0.0, "bader_charge_e": 0.5, "gap_on_a_mesh_that_misses_the_band_edges_eV": 2.21}}, {"height_ang": 3.56, "segregation_energy_eV": {"r2SCAN": 0.013}, "r2SCAN": {"without_the_guest": {"stacking": "cubic", "neighbours_ang": "4 P at 2.369"}, "neighbours_ang": "1 P at 2.551, 3 P at 2.559", "move_off_the_site_ang": 0.03, "bader_charge_e": 0.5, "gap_on_a_mesh_that_misses_the_band_edges_eV": 2.2}}, {"height_ang": -5.94, "segregation_energy_eV": {"r2SCAN": 0.003}, "r2SCAN": {"without_the_guest": {"stacking": "cubic", "neighbours_ang": "4 P at 2.369"}, "neighbours_ang": "4 P at 2.555", "move_off_the_site_ang": 0.0, "bader_charge_e": 0.5, "gap_on_a_mesh_that_misses_the_band_edges_eV": 2.24}}, {"height_ang": 9.88, "segregation_energy_eV": {"r2SCAN": 0.0}, "r2SCAN": {"without_the_guest": {"stacking": "cubic", "neighbours_ang": "4 P at 2.369"}, "neighbours_ang": "4 P at 2.556", "move_off_the_site_ang": 0.01, "bader_charge_e": 0.5, "gap_on_a_mesh_that_misses_the_band_edges_eV": 2.24}}, {"height_ang": -12.26, "role": "the reference", "stands_at_eV": 0.0, "r2SCAN": {"without_the_guest": {"stacking": "cubic", "neighbours_ang": "4 P at 2.369"}, "neighbours_ang": "4 P at 2.556", "move_off_the_site_ang": 0.0, "bader_charge_e": 0.5, "gap_on_a_mesh_that_misses_the_band_edges_eV": 2.25}}], "change_in_the_fault's_energy_for_each_percent_of_those_sites_mJ_per_m2": {"about": "It's an estimate for dilute guests spread at random, with no segregation. One part sums the energies on the 4 atomic planes of Al nearest the fault, and is uncertain by about 0.2, from the reference alone. The other is from the fault's own stress, as each per cent changes the lattice by +0.088%, taken as alike along all axes.", "r2SCAN": 0.2, "its_parts": {"from_the_sites": -0.2, "from_the_lattice": 0.4}}, "relaxation_volume_at_the_reference_from_the_cell's_pressure_r2SCAN_ang3": 10.9, "clean_fault_r2SCAN": {"energy_mJ_per_m2": 22.9, "expansion_along_the_normal_ang": 0.022, "volume_for_each_site_ang3": 20.5}, "perfect_crystal_r2SCAN": {"space_group": "F-43m (216)", "unstrained_cell_to_which_the_indices_refer": {"a_ang": 5.472, "b_ang": 5.472, "c_ang": 5.472, "alpha": 90.0, "beta": 90.0, "gamma": 90.0}, "bulk_modulus_at_fixed_shape_and_sites_GPa": 91, "unstrained_gap_on_its_own_denser_mesh_eV": 1.92}, "structures_r2SCAN": {"about": "The atoms are those nearest the guest, in Å from it, with z along the fault's normal.", "cell_ang": [[11.608, -6.702, 0.0], [0.0, 13.404, 0.0], [0.0, 0.0, 25.297]], "at_a_height_of_0.4_ang": ["Tl 0.000 0.000 0.000", "P 0.001 0.001 2.554", "P -2.082 -1.202 -0.883", "P 2.083 -1.201 -0.882", "P 0.001 2.405 -0.883", "Al -1.960 -1.132 3.180", "Al 0.001 2.266 3.181", "Al 1.963 -1.132 3.181", "Al -1.960 -3.385 -0.030", "Al 1.960 -3.384 -0.029", "Al -3.910 -0.004 -0.030", "Al -1.951 3.390 -0.030", "Al 1.952 3.390 -0.029", "Al 3.912 -0.005 -0.029", "Al 1.956 -1.129 -3.235", "Al -1.956 -1.129 -3.236", "Al 0.000 2.259 -3.235", "P 0.000 0.000 -3.978"], "at_the_reference": ["Tl 0.000 0.000 0.000", "P 2.084 1.203 -0.857", "P 0.000 -2.407 -0.857", "P -2.085 1.203 -0.858", "P 0.000 -0.001 2.558", "Al 1.957 3.386 -0.005", "Al 3.911 0.002 -0.005", "Al -1.958 3.386 -0.005", "Al -1.955 -3.389 -0.005", "Al 1.953 -3.389 -0.005", "Al -3.912 0.002 -0.005", "Al -1.958 -1.131 3.198", "Al 1.958 -1.131 3.198", "Al 0.000 2.260 3.198", "Al 1.957 1.130 -3.202", "Al -0.001 -2.261 -3.202", "Al -1.959 1.130 -3.203"]}, "run_times": ["r²SCAN relaxation of the perfect crystal, in VASP (2 atoms): 87 s on 16 vCPUs (Intel Xeon).", "r²SCAN relaxation of a fault, with single points of it and of the perfect crystal, in VASP (16 atoms): 332 s on 32 vCPUs (AMD EPYC).", "a search of a guest's sites and forms on the learned potential PET-MAD (192 atoms): 157 s on 16 vCPUs (AMD EPYC).", "r²SCAN runs of the wide cell without a guest, in VASP, 2 runs (192 atoms): 685 to 2,170 s each on 32 vCPUs (AMD EPYC).", "r²SCAN relaxation and single point of a guest at one site, in VASP, 6 runs (192 atoms): 917 to 1,881 s each on 32 vCPUs (AMD EPYC, Intel Xeon).", "HSE06 single points on r²SCAN's structures, in VASP, 3 runs (192 atoms): 1,271 to 1,360 s each on 32 vCPUs (AMD EPYC).", "PBEsol search for the perfect crystal's volume, in VASP (2 atoms): 7 s on 16 vCPUs (Intel Xeon).", "PBEsol single points on r²SCAN's structures, in VASP, 3 runs (192 atoms): 129 to 288 s each on 32 vCPUs (AMD EPYC, Intel Xeon)."]}